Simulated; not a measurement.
{"property": "how strain changes a point defect's energies", "host": "bixbyite Sc2O3", "formula": "Sc2O3", "defect": "a vacancy of Sc paired with an interstitial H", "symbol": "v_Sc–H_i", "method": "Plane-wave PAW DFT, in a supercell of 160 sites with one k-point away from Γ, Gaussian smearing of 0.01 eV and no symmetry, at 0 K and without vibrations, dispersion or spin–orbit coupling. Each charge starts from its own lowest site, structure and spin, which a search of many sites, rebonded shapes and random moves had found in r²SCAN and HSE06, without strain and with an older build. HSE06 relaxed the atoms to 0.005 eV/Å without strain, and to 0.01 at each strain of the series. DD-r²SCAN and r²SCAN each moved the atoms again, without strain. Each method has its own lattice and elastic constants, and its cutoff's middle is 510 eV in HSE06, 570 eV in DD-r²SCAN and 570 eV in r²SCAN. DD-r²SCAN is a dielectric-dependent global hybrid on r²SCAN, whose 23.5% of exact exchange is the inverse of r²SCAN's optical permittivity. Each relaxed cell was searched for lower electronic states. A strained one starts from the unstrained structure and magnetic order, so another form may come lower under strain. Dipoles come from the stress less the perfect supercell's, averaged over the defect's own symmetry. Charged formation energies have Kumagai and Oba's correction, with r²SCAN's static permittivity and its slope in the strain. Their dipoles take the band edge's own slope, in place of the program's estimated offset.", "known_error": "Against measurements, and as a share of their mean size, HSE06 missed the volumes of 12 dopants in Si, Ge, GaAs and diamond by 20% on average, the pressure shifts of 16 levels in Si, Ge, GaAs and InP by 19%, and the traceless dipoles of 6 defects in Si and diamond by 26%, with every clear sign right. Most of those levels' shifts are largely the band's own. No other host was checked, and so no oxide or nitride.", "definitions": "Strain and stress are positive in tension. The conventional cell's a lies along x and its b in the plane of x and y, and tensors are listed as xx, yy, zz, yz, xz and xy. The elastic dipole is minus the formation energy's slope in the strain, with the atoms' chemical potentials fixed. The relaxation volume is that energy's slope in the pressure, where 1 Å³ is 6.24 meV/GPa. It's the crystal's change of volume at a fixed number of sites. An atom's listed neighbours are only its nearest, and may leave out bonds that are over about a tenth longer. So these volumes and the series leave out the new site that a vacancy's atom may take elsewhere, which its formation volume and enthalpy would include. A charged defect's values depend on where its electrons go, and have the Fermi level tied to the valence band's top unless they name the conduction band. Where a strain splits either edge, dipoles and slopes take its mean, while the series takes the highest valence state and the lowest conduction one. Under biaxial strain the crystal is a film on the named plane with a free face, and under uniaxial stress a bar along the named direction with free sides, both by linear elasticity. Slopes are for the printed orientation under each equivalent plane or direction. The series takes at each sign the one that lowers the energy most, as if the defect could turn. Each charge is oriented and turned by itself, so the difference of two charges' printed slopes needn't be a level's. The values hold only for the printed form and its copies under the host's symmetry. Any form on an unlike site or along an unlike bond wasn't strained, though it can lie close in energy and have slopes of the other sign.", "notes": ["At the charge -4: In the search this pair lay above its separated parts at every Fermi level, so it isn't bound, and would last only while they can't move.", "By the search it can also take the charge +1 and +2, at which it wasn't strained."], "host_crystal": {"space_group": "Ia-3", "a_b_c_Å": {"HSE06": [9.825, 9.825, 9.825], "DD-r²SCAN": [9.799, 9.799, 9.799], "r²SCAN": [9.834, 9.834, 9.834]}, "volume_per_atom_Å3": {"HSE06": 11.85, "DD-r²SCAN": 11.76, "r²SCAN": 11.89}, "bulk_modulus_GPa": {"HSE06": 182, "DD-r²SCAN": 192, "r²SCAN": 182}, "elastic_constants_in_HSE06_GPa": {"C11": 292, "C12": 128, "C44": 95}, "band_gap_eV": {"HSE06": 5.71, "DD-r²SCAN": 6.73, "r²SCAN": 4.44}, "gap_under_pressure_meV_per_GPa": {"HSE06": 8.1, "DD-r²SCAN": 8.1, "r²SCAN": 8.3}, "dipole_to_add_per_unit_charge_for_the_conduction_band_in_HSE06_eV": [1.5, 1.5, 1.5, 0.0, 0.0, 0.0]}, "states": [{"charge": 0, "net_spin_μB": 0, "structure_in_HSE06": {"point_group_within_0.1_Å": "1", "in_words": "One H lies between the sites, with 1 O at 0.97 Å. A site of Sc, which in the perfect crystal has 6 neighbours at a mean 2.12 Å, is empty, with 2 O at 2.03 to 2.13 Å, 3 O at 2.34 to 2.40 Å and 1 O at 2.89 Å from its middle. The host's other largest moves are O by 0.77 Å and O by 0.67 Å.", "nearest_atoms_Å": ["H 0.17 -0.14 -0.57", "O 0.84 -0.73 -0.96", "O -1.29 1.16 -0.93", "O -1.87 -1.21 1.44", "O 1.12 -1.38 1.84", "O 1.59 1.54 1.41", "O -1.53 2.10 2.22", "O -1.54 3.19 3.20"]}, "Bader_charges_and_volumes_in_HSE06": "H +0.64 e and 2.1 Å³; the perfect host's O -1.43 e and 14.1 Å³; the perfect host's Sc +2.14 e and 8.4 Å³", "elastic_dipole_eV": {"HSE06": [9.4, 3.1, 4.4, -5.0, 1.2, 3.4], "DD-r²SCAN": [9.1, 2.6, 3.8, -5.2, 1.2, 3.4], "r²SCAN": [8.7, 2.5, 3.7, -5.0, 1.1, 3.2]}, "relaxation_volume_Å3": {"HSE06": 5.0, "DD-r²SCAN": 4.3, "r²SCAN": 4.3}, "slopes_of_the_formation_energy": {"meV_per_%_of_biaxial_strain": {"(0 0 1)": {"HSE06": -86, "DD-r²SCAN": -83, "r²SCAN": -79}, "(0 1 0)": {"HSE06": -111, "DD-r²SCAN": -105, "r²SCAN": -101}, "(1 0 0)": {"HSE06": 7, "DD-r²SCAN": 16, "r²SCAN": 17}}, "meV_per_%_of_strain_under_uniaxial_stress": {"[1 1 0]": {"HSE06": -75, "DD-r²SCAN": -74, "r²SCAN": -70}, "[1 -1 0]": {"HSE06": 9, "DD-r²SCAN": 10, "r²SCAN": 10}, "[1 0 -1]": {"HSE06": -27, "DD-r²SCAN": -26, "r²SCAN": -26}, "[1 0 1]": {"HSE06": -57, "DD-r²SCAN": -55, "r²SCAN": -52}, "[0 1 -1]": {"HSE06": -59, "DD-r²SCAN": -58, "r²SCAN": -55}, "[0 1 1]": {"HSE06": 64, "DD-r²SCAN": 71, "r²SCAN": 68}}}}, {"charge": -2, "net_spin_μB": 0, "structure_in_HSE06": {"point_group_within_0.1_Å": "1", "in_words": "One H lies between the sites, with 1 O at 0.98 Å. A site of Sc, which in the perfect crystal has 6 neighbours at a mean 2.12 Å, is empty, with 2 O at 2.06 to 2.17 Å and 4 O at 2.36 to 2.40 Å from its middle.", "nearest_atoms_Å": ["H -0.15 -0.60 0.16", "O -0.75 -0.95 0.85", "O 1.12 -1.01 -1.26", "O 1.68 1.87 -1.44", "O -1.39 1.86 1.11", "O 1.57 1.47 1.56", "O -1.28 1.47 -1.88"]}, "Bader_charges_and_volumes_in_HSE06": "H +0.64 e and 2.1 Å³", "elastic_dipole_eV": {"HSE06": [6.3, 8.2, 4.2, 0.7, 2.4, -0.4], "DD-r²SCAN": [6.1, 7.9, 4.0, 0.8, 2.6, -0.5], "r²SCAN": [5.6, 7.3, 3.6, 0.7, 2.4, -0.4]}, "relaxation_volume_Å3": {"HSE06": 5.5, "DD-r²SCAN": 5.0, "r²SCAN": 4.8}, "relaxation_volume_with_the_Fermi_level_at_the_conduction_band_Å3": {"HSE06": 2.9, "DD-r²SCAN": 2.4, "r²SCAN": 2.2}, "slopes_of_the_formation_energy": {"meV_per_%_of_biaxial_strain": {"(0 0 1)": {"HSE06": -108, "DD-r²SCAN": -105, "r²SCAN": -97}, "(0 1 0)": {"HSE06": -33, "DD-r²SCAN": -30, "r²SCAN": -26}, "(1 0 0)": {"HSE06": -69, "DD-r²SCAN": -64, "r²SCAN": -58}}, "meV_per_%_of_strain_under_uniaxial_stress": {"[1 1 0]": {"HSE06": -36, "DD-r²SCAN": -34, "r²SCAN": -32}, "[1 -1 0]": {"HSE06": -46, "DD-r²SCAN": -47, "r²SCAN": -42}, "[1 0 -1]": {"HSE06": 17, "DD-r²SCAN": 20, "r²SCAN": 20}, "[1 0 1]": {"HSE06": -42, "DD-r²SCAN": -43, "r²SCAN": -40}, "[0 1 -1]": {"HSE06": -18, "DD-r²SCAN": -15, "r²SCAN": -14}, "[0 1 1]": {"HSE06": -35, "DD-r²SCAN": -34, "r²SCAN": -30}}}}, {"charge": -4, "net_spin_μB": 0, "structure_in_HSE06": {"point_group_within_0.1_Å": "3", "in_words": "One H lies between the sites, with 3 Sc at 2.00 Å and 3 O at 2.29 Å. A site of Sc, which in the perfect crystal has 6 neighbours at a mean 2.12 Å, is empty, with 6 O at 2.39 to 2.42 Å from its middle. The host's other largest moves are O by 0.32 Å, O by 0.32 Å and O by 0.32 Å.", "nearest_atoms_Å": ["H -0.77 -0.76 -0.76", "Sc -1.57 0.65 -1.93", "Sc -1.93 -1.57 0.65", "Sc 0.65 -1.93 -1.57", "O -0.55 -2.94 -0.09", "O -2.94 -0.09 -0.55", "O -0.09 -0.55 -2.94", "O -0.63 -0.80 1.92", "O -0.80 1.92 -0.63", "O 1.92 -0.63 -0.80", "O 2.19 2.36 -0.37", "O 2.36 -0.38 2.19", "O -0.38 2.19 2.36"]}, "Bader_charges_and_volumes_in_HSE06": "H -0.60 e and 7.8 Å³", "elastic_dipole_eV": {"HSE06": [18.9, 18.9, 18.9, 2.2, 2.2, 2.2], "DD-r²SCAN": [19.0, 19.0, 19.0, 2.4, 2.4, 2.4], "r²SCAN": [17.8, 17.8, 17.8, 2.1, 2.1, 2.1]}, "relaxation_volume_Å3": {"HSE06": 16.6, "DD-r²SCAN": 15.9, "r²SCAN": 15.6}, "relaxation_volume_with_the_Fermi_level_at_the_conduction_band_Å3": {"HSE06": 11.4, "DD-r²SCAN": 10.7, "r²SCAN": 10.3}, "slopes_of_the_formation_energy": {"meV_per_%_of_biaxial_strain": {"(0 0 1), (0 1 0), (1 0 0)": {"HSE06": -213, "DD-r²SCAN": -211, "r²SCAN": -196}}, "meV_per_%_of_strain_under_uniaxial_stress": {"[1 1 0], [1 0 1], [0 1 1]": {"HSE06": -108, "DD-r²SCAN": -111, "r²SCAN": -101}, "[1 -1 0], [1 0 -1], [0 1 -1]": {"HSE06": -54, "DD-r²SCAN": -52, "r²SCAN": -48}}}}], "levels": [{"transition": "(0/-2)", "above_the_valence_band_eV": {"HSE06": 1.5, "DD-r²SCAN": 1.92, "r²SCAN": 0.66}, "growth_of_its_distance_from_the_valence_band_meV_per_GPa": {"HSE06": 2, "DD-r²SCAN": 2, "r²SCAN": 1}, "growth_of_its_distance_from_the_conduction_band_meV_per_GPa": {"HSE06": 7, "DD-r²SCAN": 6, "r²SCAN": 7}}, {"transition": "(-2/-4)", "notes": ["These charges' lowest forms are different centres, on unlike sites. So this level and its shifts hold only if the defect can move from one to the other."], "above_the_valence_band_eV": {"HSE06": 5.2, "DD-r²SCAN": 5.77, "r²SCAN": 4.34}, "growth_of_its_distance_from_the_valence_band_meV_per_GPa": {"HSE06": 35, "DD-r²SCAN": 34, "r²SCAN": 34}, "growth_of_its_distance_from_the_conduction_band_meV_per_GPa": {"HSE06": -27, "DD-r²SCAN": -26, "r²SCAN": -25}}], "agreement_of_the_methods": "Each of the defect's volumes and slopes has 3 methods. Of the 29 that aren't close to zero, they agree on every sign, and their range is a median 10% of the largest size. They agree on the order of the charges' volumes.", "series_in_HSE06": {"hydrostatic_pressure": {"volume_change_%": [-1.5, 0.0, 1.5], "pressure_GPa": [2.83, 0.0, -2.64], "band_gap_eV": [5.734, 5.712, 5.69], "charge_0": {"change_in_formation_energy_meV": [75, 0, -94], "mean_distance_from_H_to_its_1_nearest_O_Å": [0.977, 0.975, 0.973], "mean_distance_from_an_empty_site_of_Sc_to_its_neighbours_Å": [2.336, 2.361, 2.386]}, "charge_-2": {"change_in_formation_energy_meV": [86, 0, -101], "mean_distance_from_H_to_its_1_nearest_O_Å": [0.98, 0.977, 0.975], "mean_distance_from_an_empty_site_of_Sc_to_its_neighbours_Å": [2.27, 2.293, 2.316]}, "charge_-4": {"change_in_formation_energy_meV": [278, 0, -288], "mean_distance_from_H_to_its_3_nearest_Sc_Å": [1.991, 2.002, 2.013], "mean_distance_from_an_empty_site_of_Sc_to_its_neighbours_Å": [2.38, 2.406, 2.432]}, "(0/-2)_above_the_valence_band_eV": [1.506, 1.501, 1.497], "(-2/-4)_between_different_centres_above_the_valence_band_eV": [5.294, 5.198, 5.104]}, "biaxial_strain_on_(0 0 1)_unless_another_is_named": {"strain_%": [-2.0, -1.0, 0.0, 1.0, 2.0], "stress_GPa": [-6.55, -3.17, 0.0, 2.97, 5.76], "volume_change_per_unit_strain": 1.13, "band_gap_eV": [5.673, 5.697, 5.712, 5.649, 5.582], "rise_of_the_valence_top_beyond_its_mean_slope_meV": [67, 31, 0, 46, 92], "charge_0": {"plane": ["(1 0 0)", "(1 0 0)", null, "(0 1 0)", "(0 1 0)"], "change_in_formation_energy_meV": [-90, -25, 0, -125, -276], "mean_distance_from_H_to_its_1_nearest_O_Å": [0.974, 0.975, 0.975, 0.975, 0.974], "mean_distance_from_an_empty_site_of_Sc_to_its_neighbours_Å": [2.318, 2.339, 2.361, 2.379, 2.397]}, "charge_-2": {"plane": ["(0 1 0)", "(0 1 0)", null, "(0 0 1)", "(0 0 1)"], "change_in_formation_energy_meV": [-119, -40, 0, -210, -441], "mean_distance_from_H_to_its_1_nearest_O_Å": [0.989, 0.983, 0.977, 0.977, 0.977], "mean_distance_from_an_empty_site_of_Sc_to_its_neighbours_Å": [2.264, 2.279, 2.293, 2.312, 2.332]}, "charge_-4": {"change_in_formation_energy_meV": [107, 78, 0, -406, -833], "mean_distance_from_H_to_its_3_nearest_Sc_Å": [1.983, 1.993, 2.002, 2.01, 2.016], "mean_distance_from_an_empty_site_of_Sc_to_its_neighbours_Å": [2.367, 2.387, 2.406, 2.426, 2.445]}, "(0/-2)_above_the_valence_band_eV": [1.486, 1.493, 1.501, 1.458, 1.418], "(-2/-4)_between_different_centres_above_the_valence_band_eV": [5.311, 5.257, 5.198, 5.1, 5.002]}, "uniaxial_stress_along_[1 1 0]_unless_another_is_named": {"strain_%": [-1.0, 0.0, 1.0], "stress_GPa": [-2.39, 0.0, 2.29], "volume_change_per_unit_strain": 0.43, "band_gap_eV": [5.704, 5.712, 5.688], "rise_of_the_valence_top_beyond_its_mean_slope_meV": [15, 0, 18], "charge_0": {"direction": ["[0 1 1]", null, "[1 1 0]"], "change_in_formation_energy_meV": [-70, 0, -80], "mean_distance_from_H_to_its_1_nearest_O_Å": [0.975, 0.975, 0.975], "mean_distance_from_an_empty_site_of_Sc_to_its_neighbours_Å": [2.352, 2.361, 2.363]}, "charge_-2": {"direction": ["[1 0 -1]", null, "[1 -1 0]"], "change_in_formation_energy_meV": [-52, 0, -85], "mean_distance_from_H_to_its_1_nearest_O_Å": [0.981, 0.977, 0.977], "mean_distance_from_an_empty_site_of_Sc_to_its_neighbours_Å": [2.286, 2.293, 2.3]}, "charge_-4": {"direction": ["[1 -1 0]", null, "[1 1 0]"], "change_in_formation_energy_meV": [-12, 0, -184], "mean_distance_from_H_to_its_3_nearest_Sc_Å": [2.0, 2.002, 2.006], "mean_distance_from_an_empty_site_of_Sc_to_its_neighbours_Å": [2.4, 2.406, 2.416]}, "(0/-2)_above_the_valence_band_eV": [1.51, 1.501, 1.498], "(-2/-4)_between_different_centres_above_the_valence_band_eV": [5.218, 5.198, 5.149]}}, "run_times": ["HSE06 relaxation and search for lower states of the perfect supercell, in the DFT code (160 atoms): 33 s on one H200.", "HSE06 relaxation and search for lower states, in the DFT code, 3 runs (160 atoms): 36 to 42 s each on one H100.", "HSE06 relaxations and searches for lower states under strain of the perfect supercell, in the DFT code, 8 runs (160 atoms): 60 to 115 s each on one H200.", "HSE06 relaxations and searches for lower states under strain, in the DFT code, 3 runs (160 atoms): 236 to 256 s each on one H100.", "DD-r²SCAN relaxation and search for lower states of the perfect supercell, in the DFT code (160 atoms): 51 s on one H200.", "DD-r²SCAN relaxation and search for lower states, in the DFT code, 3 runs (160 atoms): 50 to 73 s each on one H100.", "r²SCAN relaxation and search for lower states of the perfect supercell, in the DFT code (160 atoms): 311 s on 8 vCPUs (AMD EPYC).", "r²SCAN relaxation and search for lower states, in the DFT code, 3 runs (160 atoms): 266 to 2,071 s each on 8 vCPUs (AMD EPYC, Intel Xeon)."]}